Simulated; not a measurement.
{"material": "Im-3m Li(110) on Fm-3m Cs₂TeCl₆(110)", "family": "metals on semiconductors and insulators", "design": {"substrate": "Cs2TeCl6", "film": "Li", "fit": 1}, "method": "Our DFT code. r²SCAN+rVV10 with PAW at 480 eV and a dipole correction, on two stoichiometric slabs that meet at one interface, in vacuum. A metal's slab is about 12 Å thick, and another's about 18 to 22 Å, or less in the densest crystals. The learned potential PET-MAD, with D3, thins the strained film, relaxes each slab's far face, and searches the placings of a few stored endings. It moves a magnetic metal, and some other magnets, only as a whole, and those thin as a usual metal does. For up to three pairs of endings, DFT then relaxes up to 6 Å on each side of the interface, with the rest of the film rigid, and the same atoms of each slab alone. The values are those of the pair with the highest work of separation less the cost of its two cuts, which is the potential's less what the bare slabs gain in DFT. Band edges are the unstrained bulk crystals' in HSE06, plus spin–orbit shifts from r²SCAN in VASP where an element is as heavy as Cu (in a magnet, only with Se, Br, Te or I). They are lined up by the atoms' potentials in each slab's middle, and followed to the interface along any field there. Where a metal's carriers enter r²SCAN's own bands, they are read just behind the relaxed atoms. The crystals were relaxed once beforehand in VASP's r²SCAN+rVV10, and PET-MAD ranked their faces.", "check_against_measurements": {"summary": "The barriers were compared with published measurements on 249 pairs, whatever face was measured and with a pair's two barriers related by its measured gap, and were 0.45 eV off for electrons and 0.53 for holes (root mean square), with the largest misses on wide gaps. Their differences between two substrates under one metal beat predicting none, though for electrons only narrowly without the gaps of over 5 eV, but those between two metals on one substrate didn't: they were 0.44 eV off against 0.38, though 70% of those measured at 0.2 eV or more had the right sign. The works were compared with those of 62 pairs, mostly from liquid drops on ceramics or glass and then raised by 28% (the median by which the solid metals' calculated surface energies exceed their liquids' measured surface tensions), and were 0.76 J/m² too high on average, most of all on nitrides, SiC and diamond, and their differences were worse than predicting none (1.04 against 0.54 J/m²). The dipole is unchecked. Where two metals' barriers were calculated to differ by 0.65 eV or more, the measured difference was typically a third of that, so a ranking of metals is the calculation's, and may not hold in real contacts. The 25 electron barriers that were calculated at 0.6 eV or less, with 1.5 eV or more for holes, were 0.5 eV too low on average. About a fifth of the library was added after this comparison: most of its magnets, ordered alloys and semimetals, every crystal of over 24 atoms, and those with Pr, Nd or a noble gas. Eleven electron barriers with those metals, seven of them Cr's, were then 0.77 eV off, or 0.43 without Cr on BN, which was 2.2 eV too low. Three more were stopped unfinished.", "properties": {"electron barrier": {"bar": "missed, with an error in a change of substrate of 0.63 eV, against a bar of 0.40 and 1.31 for predicting no change", "least_change_taken_as_resolved": "0.65 eV"}, "hole barrier": {"bar": "missed, with an error in a change of substrate of 0.80 eV, against a bar of 0.40 and 1.71 for predicting no change", "least_change_taken_as_resolved": "0.8 eV"}}, "failed": {"a barrier's change between two metals on one substrate": "an error of 0.44 eV, against a bar of 0.40 and 0.38 for predicting no change", "work of separation": "an error in a change of 1.04 J/m², against a bar of 0.45 and 0.54 for predicting no change"}}, "known_limit": "Against measurements of liquid metals on crystals with a gap, this method's works of separation did worse than predicting no change. They are those of ideal, clean faces, and can be many times the measured ones, above all on diamond, SiC and nitrides. Our DFT code often warns that a k-mesh, which is shifted off Γ, lacks the crystal's symmetry. For 107 bulk crystals with that warning, the HSE06 gaps were within 0.1 eV of VASP's. Its effect on the slabs is untested.", "no_result": "In the learned potential PET-MAD the two crystals' atoms mix at once, so the search found no abrupt interface.", "run_times": ["r²SCAN+rVV10 potentials and edges of a bulk crystal in our DFT code (9 atoms): 7 s on 16 vCPUs (AMD EPYC).", "HSE06 band edges of a bulk crystal in our DFT code (9 atoms): 10 s on 16 vCPUs (AMD EPYC)."]}